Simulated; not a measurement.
{"material": "Fm-3m GeTe(111) on Pnma BiF₃(100)", "family": "junctions of semiconductors and insulators", "design": {"substrate": "BiF3", "film": "GeTe Fm-3m", "fit": 1}, "method": "One abrupt interface between two stoichiometric slabs in vacuum, at 0 K, with the film strained to the substrate. Indices are on the axes of each space group's standard setting. Each crystal was relaxed beforehand in r²SCAN+rVV10 in VASP. The learned potential PET-MAD ranked its faces and endings, and with D3 chose the arrangement, and but for magnetic metals and some other magnets set the film's thinning and inner displacements and each slab's far face, which DFT holds as they are. r²SCAN+rVV10 in our DFT code (PAW, 480 eV, dipole correction) relaxed up to 6 Å on each side of the interface, and the same atoms of each slab alone, for up to three pairs of endings. The values are those of the pair with the highest work of separation less the cost of its two cuts, which is the potential's less what the bare slabs gain in DFT. Band edges are those of the unstrained bulk crystals in HSE06, plus any spin–orbit shift, lined up by the atoms' potentials in each slab's middle, and followed to the interface along any field there. The spin–orbit shifts of BiF₃ and GeTe are HSE06's own, on that build. They're how far the whole zone's edges move, against the mean potential, when the coupling is turned on.", "check_against_measurements": {"summary": "The valence offsets were compared with published measurements on 103 pairs, whatever face was measured, and the conduction offsets on 40, many of them derived from measured gaps. They were 0.91 and 0.93 eV off (root mean square). Half of the valence offsets were within 0.38 eV, but 19 missed by over 1 eV, and the worst by 3.9 eV. Sorted afterwards, those with a face that is said to be made neutral by a partly filled plane, or with a warning of a field, did no better than predicting no change, and those with a gap of over 6 eV were about 1.2 eV off. The work and the dipole are unchecked. About a fifth of the library was added after this comparison: most of its magnets, ordered alloys and semimetals, every crystal of over 24 atoms, and those with Pr, Nd or a noble gas.", "properties": {"valence offset": {"bar": "missed, with a mean error in a change of 0.92 eV, against a bar of 0.35 and 1.76 for predicting no change", "least_change_taken_as_resolved": "0.95 eV"}, "conduction offset": {"bar": "missed, with a mean error in a change of 0.70 eV, against a bar of 0.35 and 1.42 for predicting no change", "least_change_taken_as_resolved": "0.95 eV"}}}, "known_limit": "Our DFT code often warns that a k-mesh, which is shifted off Γ, lacks the crystal's symmetry. For 107 bulk crystals with that warning, the HSE06 gaps were within 0.1 eV of VASP's. Its effect on the slabs is untested.", "warnings": ["Nothing tests how far the two crystals would react in time, or whether this interface could be grown. Other faces, endings or oxygen contents can give very different values."], "caution": "Some of these results are doubtful; see the notes after them.", "substrate": {"formula": "BiF3", "space_group": "Pnma", "lattice_lengths_A": [6.781, 7.146, 4.369], "face": "(100)", "cells_in_the_ending": 1, "outer_planes_before_relaxing": "BiF₂, F₂ at 1.1 Å, BiF₂ at 2.1 Å", "on_the_relaxed_bare_face": "each element's outermost atom lies at a depth of 0.0 Å for F and 0.4 Å for Bi", "hse06_gap_eV": 5.42, "r2scan_rvv10_gap_without_spin_orbit_coupling_eV": 5.67, "spin_orbit_coupling_included": true, "bare_ionisation_energy_eV": 8.37, "bare_electron_affinity_eV": 2.96}, "film": {"formula": "GeTe", "space_group": "Fm-3m", "lattice_lengths_A": [5.945, 5.945, 5.945], "face": "(111)", "cells_in_the_ending": 2, "outer_planes_before_relaxing": "Ge, Te₂ at 1.7 Å", "on_the_relaxed_bare_face": "each element's outermost atom lies at a depth of 0.0 Å for Ge and 1.3 Å for Te", "note": "The lattice lengths are the unstrained crystal's, and the bare levels the strained film's.", "hse06_gap_eV": 0.26, "r2scan_rvv10_gap_without_spin_orbit_coupling_eV": 0.12, "spin_orbit_coupling_included": true, "bare_ionisation_energy_eV": 4.42, "bare_electron_affinity_eV": 4.16}, "fit": "2 cells of GeTe(111) on 1 of BiF₃(100), with [10-1] along [001], in 31.2 Å² and 76 atoms; the film is strained by +3.9% and −1.8% in the plane and −0.7% along its normal", "values": {"valence_offset_eV": 4.58, "conduction_offset_eV": -0.58, "work_of_separation_J_per_m2": 0.48, "shortest_distance_across_A": 2.21, "interface_dipole_eV": 0.63, "alignment": "straddling (type I), with the lower conduction edge in GeTe and the higher valence edge in GeTe"}, "standard_errors": {}, "definitions": {"valence_offset_eV": "The film's valence edge less the substrate's.", "conduction_offset_eV": "The film's conduction edge less the substrate's.", "work_of_separation_J_per_m2": "The energy to part the interface into two relaxed slabs, with the film still strained.", "shortest_distance_across_A": "The shortest distance between an atom of the substrate and one of the film.", "interface_dipole_eV": "How far joining raises the film's levels against the substrate's, from where a common vacuum level puts them."}, "search": ["the learned potential PET-MAD, with D3's dispersion, relaxed 32 placings of 2 pairs of endings, and has a work of separation of 0.60 J/m² for this one", "BiF₃ ends, before relaxing and in one cell of its face, in BiF₂, F₂ at 1.1 Å, BiF₂ at 2.1 Å", "GeTe(111) is made neutral by a partly filled outer plane, and ends, before relaxing and in 2 cells of its face, in Ge, Te₂ at 1.7 Å"], "other_endings": ["in the same DFT with BiF₃ ending in F, BiF₂ at 1.1 Å, BiF₂ at 2.5 Å (the cut goes through a plane of F₂, and leaves it partly filled, with F), which ranks 0.06 J/m² behind: valence offset +4.22 eV, conduction offset −0.93 eV, dipole −0.69 eV and work of separation 0.37 J/m², with a bare ionisation energy of 9.34 eV for BiF₃ and Ge–F nearest across (its joined cell's furthest atom, of Ge, moved 0.34 Å)"], "bonding": "shortest distance across 2.21 Å (Ge–F, the film's atom first); contacts within 1.17 times their covalent radii and 0.7 Å of both atoms' shortest: none", "structure": {"cell_A": [[4.369, 0.0, 0.0], [0.0, 7.146, 0.0], [0.0, 0.0, 57.6]], "symbols": "F F Bi F F Bi F F F F Bi F F Bi F F F F Bi F F Bi F F F F Bi F F Bi F F F F Bi F F Bi F F F F Bi F F Bi F F Ge Te Te Ge Ge Te Te Ge Ge Te Te Ge Ge Te Te Ge Ge Te Te Ge Ge Te Te Ge Ge Te Te Ge", "substrate_atoms": 48, "positions_from_the_learned_potential_A": [[2.8, 3.28, 6.68], [2.81, 0.3, 6.69], [2.0, 5.36, 7.16], [0.53, 1.8, 7.76], [4.03, 5.36, 7.9], [2.78, 1.79, 8.41], [1.82, 4.11, 8.92], [1.81, 6.61, 8.92], [3.98, 3.14, 10.15], [3.97, 0.44, 10.15], [0.25, 5.36, 10.46], [1.94, 1.79, 11.23], [2.5, 5.36, 11.37], [4.07, 1.79, 12.14], [0.43, 4.06, 12.37], [0.43, 6.66, 12.37], [2.61, 3.09, 13.54], [2.61, 0.49, 13.54], [1.89, 5.36, 13.77], [0.3, 1.79, 14.55], [4.07, 5.36, 14.75], [2.48, 1.79, 15.53], [1.76, 4.06, 15.76], [1.76, 6.66, 15.76], [3.94, 3.09, 16.93], [3.94, 0.49, 16.93], [0.3, 5.36, 17.16], [1.88, 1.79, 17.94], [2.48, 5.36, 18.14], [4.07, 1.79, 18.92], [0.43, 4.06, 19.15], [0.43, 6.66, 19.15], [2.61, 3.09, 20.32], [2.61, 0.49, 20.32], [1.89, 5.36, 20.55], [0.3, 1.78, 21.39], [4.09, 5.36, 21.56], [2.44, 1.78, 22.26], [1.74, 4.02, 22.55], [1.76, 6.71, 22.53], [3.96, 3.07, 23.8], [4.01, 0.56, 23.86], [0.36, 5.36, 24.01], [1.86, 1.81, 24.87], [2.51, 5.42, 24.78], [4.2, 1.9, 25.69], [0.48, 4.01, 25.95], [0.45, 6.73, 26.09], [2.06, 4.23, 50.92], [4.26, 5.43, 49.56], [2.06, 1.86, 49.58], [4.24, 2.91, 48.07], [2.01, 6.44, 47.52], [2.05, 4.14, 45.99], [4.24, 0.55, 46.05], [2.04, 1.64, 44.32], [4.23, 5.21, 44.32], [4.23, 2.83, 42.62], [2.04, 6.4, 42.62], [4.23, 0.45, 40.91], [2.04, 4.02, 40.91], [2.04, 1.64, 39.21], [4.23, 5.21, 39.21], [2.04, 6.4, 37.5], [4.23, 2.83, 37.5], [4.23, 0.45, 35.8], [2.04, 4.02, 35.8], [4.23, 5.21, 34.09], [2.04, 1.64, 34.09], [2.1, 6.33, 32.36], [4.31, 2.74, 32.47], [1.86, 3.98, 30.86], [4.16, 0.31, 30.33], [4.33, 4.97, 29.07], [2.04, 1.42, 28.6], [1.88, 6.04, 27.43]], "relaxed_positions_A": [[2.8, 3.28, 6.68], [2.81, 0.3, 6.69], [2.0, 5.36, 7.16], [0.53, 1.8, 7.76], [4.03, 5.36, 7.9], [2.78, 1.79, 8.41], [1.82, 4.11, 8.92], [1.81, 6.61, 8.92], [3.98, 3.14, 10.15], [3.97, 0.44, 10.15], [0.25, 5.36, 10.46], [1.94, 1.79, 11.23], [2.5, 5.36, 11.37], [4.07, 1.79, 12.14], [0.43, 4.06, 12.37], [0.43, 6.66, 12.37], [2.61, 3.09, 13.54], [2.61, 0.49, 13.54], [1.89, 5.36, 13.77], [0.3, 1.79, 14.55], [4.07, 5.36, 14.75], [2.48, 1.79, 15.53], [1.76, 4.06, 15.76], [1.76, 6.66, 15.76], [3.94, 3.09, 16.93], [3.94, 0.49, 16.93], [0.3, 5.36, 17.16], [1.88, 1.79, 17.94], [2.48, 5.36, 18.14], [4.07, 1.79, 18.92], [0.43, 4.06, 19.15], [0.43, 6.66, 19.15], [2.61, 3.09, 20.32], [2.61, 0.49, 20.32], [1.89, 5.36, 20.55], [0.29, 1.79, 21.34], [4.07, 5.36, 21.51], [2.48, 1.78, 22.27], [1.71, 4.03, 22.51], [1.75, 6.7, 22.5], [3.94, 3.07, 23.74], [3.96, 0.56, 23.78], [0.36, 5.36, 24.02], [1.85, 1.78, 24.79], [2.5, 5.41, 24.77], [4.2, 1.86, 25.66], [0.49, 3.99, 25.89], [0.41, 6.73, 25.99], [2.06, 4.28, 50.77], [4.26, 5.48, 49.42], [2.06, 1.91, 49.44], [4.24, 2.96, 47.92], [2.01, 6.48, 47.38], [2.05, 4.19, 45.85], [4.24, 0.6, 45.91], [2.04, 1.68, 44.18], [4.23, 5.26, 44.18], [4.23, 2.88, 42.47], [2.04, 6.45, 42.47], [4.23, 0.49, 40.77], [2.04, 4.07, 40.77], [2.04, 1.68, 39.06], [4.23, 5.26, 39.06], [2.04, 6.45, 37.36], [4.23, 2.88, 37.36], [4.23, 0.49, 35.65], [2.04, 4.07, 35.65], [4.23, 5.26, 33.95], [2.04, 1.68, 33.95], [2.09, 6.4, 32.18], [4.29, 2.75, 32.31], [1.88, 3.98, 30.77], [4.15, 0.31, 30.27], [4.31, 4.96, 28.97], [2.03, 1.46, 28.49], [1.95, 6.05, 27.43]], "largest_force_eV_per_A": 0.055}, "notes_on_the_results": {"warnings": ["GeTe's bare levels, and so the dipole, are those of its partly filled plane, and may be far from a real surface's. So may the line-up, where the crystals hardly bond.", "Spin–orbit coupling may close or invert GeTe's gap, so its edges may be out by a few tenths of an eV.", "The comparison with measurements had no search of the whole zone, and took every spin–orbit shift from r²SCAN, so it doesn't test how the edges of BiF₃ and GeTe are found here."]}, "run_times": ["structure search with the learned potential PET-MAD and D3 (76 atoms): 316 s on 16 vCPUs (AMD EPYC).", "r²SCAN+rVV10 potentials and edges of a bulk crystal in our DFT code, 2 runs (2 to 16 atoms): 3 to 6 s each on 16 vCPUs (AMD EPYC).", "HSE06 band edges of a bulk crystal in our DFT code, 2 runs (2 to 16 atoms): 5 to 12 s each on 16 vCPUs (AMD EPYC, Intel Xeon).", "r²SCAN+rVV10 relaxation of a slab in our DFT code, 6 runs (28 to 76 atoms): 55 to 696 s each on 16 vCPUs (AMD EPYC, Intel Xeon).", "r²SCAN+rVV10 single point of a slab in our DFT code, 5 runs (28 to 76 atoms): 40 to 144 s each on 16 vCPUs (Intel Xeon).", "HSE06 band edges of BiF₃, at listed points and over the zone, in our DFT code (16 atoms): 13 s on 16 vCPUs (AMD EPYC).", "HSE06 band edges of BiF₃ over the zone, without and with spin–orbit coupling, each started from r²SCAN, in our DFT code (16 atoms): 72 s on 16 vCPUs (Intel Xeon).", "HSE06 band edges of GeTe, at listed points and over the zone, in our DFT code (2 atoms): 10 s on 16 vCPUs (AMD EPYC).", "HSE06 band edges of GeTe over the zone, without and with spin–orbit coupling, each started from r²SCAN, in our DFT code (2 atoms): 27 s on 16 vCPUs (Intel Xeon)."]}